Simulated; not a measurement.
{"formula": "Na3GeS3", "space_group": "P2_1/c", "property": "relaxed structure and formation energy", "method": {"name": "r²SCAN", "program": "dft", "known_error": "On compounds other than oxides and halides in our tests, it missed measured formation enthalpies by 0.06 eV per atom and volumes by 1.6% on average. Its competing phases and elements may have used any of our builds. Put on one zero, their energies agreed within 0.13 meV per atom in nine of ten, but about one magnetic run in fifty ended in another state."}, "notes": ["A learned potential took the relaxation's first steps, and DFT finished it. No distortion of lower symmetry was looked for, except any that an order of spins or orbitals brings, so the crystal may be unstable against one.", "The hull is built from a list of measured and predicted phases of these elements, in the same method. Most of those were relaxed by a learned potential and then loosely by DFT, which in a few left the potential's cell as it was.", "A label such as Na1 counts that element's sites, in the structure's order.", "The formation energy is relative to bcc Na, diamond Ge and orthorhombic S₈.", "The gap in r²SCAN is typically 20 to 30% too narrow, by our tests."], "caution": "Some of these results are doubtful; see the notes after them.", "structure": {"cell": {"a": 8.117, "b": 11.35, "c": 7.843, "beta": 119}, "sites": [["Na", "4e", 0.0012, 0.1706, 0.0213], ["Na", "4e", 0.2269, 0.0621, 0.5053], ["Na", "4e", 0.4672, 0.7253, 0.2125], ["Ge", "4e", 0.3369, 0.0094, 0.9617], ["S", "4e", 0.165, 0.6168, 0.2263], ["S", "4e", 0.2544, 0.1952, 0.8683], ["S", "4e", 0.3248, 0.5324, 0.7306]], "relaxed_in": "r²SCAN", "before_relaxation": {"source": "a guess, made by putting other elements into another crystal's structure, and relaxing or resizing it with learned potentials", "space_group": "P2_1/c", "cell": {"a": 8.065, "b": 11.368, "c": 7.904, "beta": 119.01}, "sites": [["Na", "4e", 0.0006, 0.1736, 0.0201], ["Na", "4e", 0.2278, 0.058, 0.5023], ["Na", "4e", 0.4695, 0.7301, 0.2257], ["Ge", "4e", 0.3349, 0.0097, 0.9599], ["S", "4e", 0.1629, 0.6167, 0.227], ["S", "4e", 0.2541, 0.1952, 0.8669], ["S", "4e", 0.323, 0.5309, 0.7273]]}}, "values": {"formation_energy_eV_per_atom": -1.103, "energy_above_hull_meV_per_atom": 0, "cohesive_energy_eV_per_atom": 3.39, "band_gap_eV": 2.98, "gap_is_direct": false, "least_direct_gap_eV": 3.01, "density_g_per_cm3": 2.5, "volume_Å3_per_atom": 22.57, "magnetic_order": "none", "dimensions_of_bonding": 3, "is_polar": false, "nearest_neighbours_Å": {"Ge–S": 2.21, "Na–S": 2.78}, "neighbours": {"Na1 and Na2": "6 S at 2.84 to 3.27 Å", "Na3": "5 S at 2.78 to 3.30 Å [distorted NaS₅ square pyramid; 1 more S at 3.83 Å]", "Ge": "3 S (1 at 2.21, 1 at 2.22 and 1 at 2.23 Å) and 1 Ge at 2.42 Å [GeS₃, with angles of 111 and 112°]", "S1": "1 Ge at 2.22 Å and 5 Na at 2.79 to 2.98 Å", "S2 and S3": "1 Ge at 2.21 to 2.23 Å and 6 Na at 2.78 to 3.30 Å"}, "shortest_distances_of_other_pairs_Å": {"Na–Ge": 3.3, "Na–Na": 3.4}, "lowest_mixture_of_other_formulas": [{"formula": "Na4GeS4", "space_group": "P-42_1c", "share_of_atoms": 0.964, "formation_energy_eV_per_atom": -1.14, "structure_is_by_analogy": true}, {"formula": "Ge", "share_of_atoms": 0.036}], "energy_above_that_mixture_meV_per_atom": -5}, "notes_on_the_results": {"notes": ["Through its 6 S, Na1 shares faces with 3 Na, edges with 4 Na and 2 Ge, and corners with 11 Na (Na–S–Na 103 to 164°) and 2 Ge. Through its 6 S, Na2 shares faces with 3 Na, edges with 4 Na and 1 Ge, and corners with 11 Na (Na–S–Na 103 to 145°) and 4 Ge. Through its 5 S, Na3 shares faces with 2 Na, edges with 3 Na and 1 Ge, and corners with 12 Na (Na–S–Na 87 to 164°) and 3 Ge. Through its 3 S, Ge shares edges with 4 Na, and corners with 9 Na.", "Learned potentials relaxed some other structures of this formula and put them higher, and DFT didn't calculate them, so one may still be lower.", "No moments survive from a start with parallel spins.", "The band gap is indirect, from the zone-boundary point k = (0.5, 0, 0) to a point near k = (0.06, 0, −0.22). The least direct gap lies at the zone-boundary point k = (0.5, 0, 0). Here k is in the reciprocal axes of the conventional cell."]}, "run_times": {"relaxation_and_ground_state": ["The learned potential PET-MAD, first guess at the structure, which DFT may not use (28 atoms): 13 s on 4 vCPUs (AMD EPYC).", "r²SCAN single point, 2 runs (28 atoms): 7 s (60 k-points) and 14 s (18 k-points, spin-polarised) on 16 vCPUs.", "r²SCAN relaxation (28 atoms, 18 k-points, 5 steps): 7 s on 16 vCPUs (AMD EPYC).", "r²SCAN single point with band energies, 3 runs (28 atoms, 18 k-points): from 12 s (bands at 20 k-points) to 52 s (bands at 47 k-points) on 16 vCPUs (Intel Xeon), summing to 88 s.", "Together these used 32 vCPU-minutes."]}}